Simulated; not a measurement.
{"subject": "A substitution in water: the Ge–O bond of GeH₂(SiH₃)–OH, attacked in water by H₃O⁺ (hydrolysis), with 3 further water molecules", "context": "The cluster is a free molecule that stands for one site of SiGe, with no lattice to hold it. The etchant is met in acid baths. Clusters and etchants are crossed systematically, so this needn't be a workable etch, and one step's rate isn't a film's etch rate.", "cluster_smiles": "[SiH3][GeH2:1][OH:2]", "etchant_smiles": "[OH3+:3]", "numbered_atoms": "1 is the centre, 2 leaves it, and 3 or an atom like it attacks. Protons on N, O, S and halogens are free to move, so the names are of the starting forms.", "total_charge": 1, "method": {"search": "A learned potential (OrbMol-v2), with a correction for the solvent that we fitted to DFT, searched at random for the complexes, intermediates and saddles, with protons passing directly or by way of the other molecules. It kept only paths on which the named etchant breaks the named bond, though a water may bind the centre too, and which leave the cluster's other bonds whole. So an attack by another of the molecules, on another bond or on a capping group may be faster. Most of that search ran on a quicker network that we taught to copy the potential, which then refined the lowest. All structures are closed shells, so no path by way of radicals, or of the solid's own electrons and holes, was searched.", "structures_and_vibrations": "B3LYP-D4 in PySCF, in a C-PCM continuum of water with SMD's radii (but at least 2 Å for metals), then converged the lowest candidates, followed each saddle downhill to both its ends by relaxations in short steps, and gave the vibrations, by differences of its forces. Its basis is def2-SVP on H to F, and def2-TZVP on heavier atoms without the main groups' f functions, with diffuse functions on N, chalcogens and halogens. Every structure, vibration and energy here is from DFT or beyond. ", "energies": "Final energies are single points by PySCF, in the def2-TZVPD basis with density fitting, in SMD's continuum of water at 25 °C, with SMD18's radii for Br and I and at least 2 Å for each metal. Elements past Kr have def2's scalar-relativistic core potentials, and there is no other relativity, no spin–orbit coupling and no counterpoise correction. The second continuum is C-PCM, with 1.2 times the van der Waals radii (1.32 Å for H, and at least 2.4 Å for metals) and no surface tensions. The values in a vacuum are on the same structures. There most ions with two or more negative charges don't bind their last electrons, which only the basis holds in. CCSD(T) is a composite estimate of its basis limit in a vacuum, with ωB97M-V's solvation energy added: Hartree–Fock in quadruple zeta, MP2's correlation extrapolated from triple and quadruple zeta (both by PySCF), and Psi4's DLPNO-CCSD(T) less its local MP2 in triple zeta, with its normal cut-offs, but for a tight one on pairs and looser ones on triples. The bases are jun-cc-pV(n+d)Z for H, B to F and Al to Cl, cc-pwCVnZ for the d block, and aug-cc-pwCVnZ less its highest diffuse shell for the heavier p block, with core potentials from Cu on. The d block's outer cores and the heavier p block's d shells are correlated, and other cores are frozen. On 14 small reactions of ours, the local approximation was 0.014 eV (0.6% of their mean size) from canonical CCSD(T) on average, and at most 0.04 eV (3%), and bound every complex a little too weakly.", "charges_and_bond_orders": "Charges, Wiberg's bond orders (both in intrinsic atomic orbitals) and frontier levels are ωB97M-V's in SMD. Atoms are numbered by their lines in that point's own structure, and angles are in degrees.", "free_energies": "A free energy adds to each method's energy the zero-point and thermal terms of a rigid rotor and harmonic oscillator, with Grimme's free-rotor entropy for soft modes, at 1 mol/L. Each state is the lowest arrangement that was found for it, with no symmetry number or entropy of conformers, so values are for one bond. Changes of conformer and of hydrogen bonds, the moves of protons away from an intermediate's centre or within the reactants' and products' complexes, and a metal's uptake of water are all taken to be fast.", "barriers_and_rates": "The barrier is the largest rise in free energy along the path, from the separate reactants, their complex, or any intermediate that is reached before that rise's top. B3LYP-D4, with estimated thermal terms, judges which minima off the path are so reached. But where such a minimum seemed deep enough to raise the barrier, and its way in lay within about 30 kJ/mol of that top, ωB97M-V at 25 °C settles it for all methods. Every method's barrier is along the path that is lowest by ωB97M-V, which needn't be its own lowest. Rates are Eyring's, with no tunnelling or recrossing. The continuum is that of pure water at 25 °C at every temperature, which is a rough stand-in for a hot or concentrated bath, and its own entropy is counted in the energy. Bringing molecules together costs a gas's entropy here, so a barrier from the separate reactants probably grows too fast with temperature, by roughly 15 kJ/mol in 100 K, and these rates give no reliable activation energy."}, "known_errors": "These calculations missed their check against measurements, in every method. On 31 measured rates of molecules in water, ωB97M-V's barriers are 13 kJ/mol (17%) off on average, which is over a hundredfold in rate. It orders 49 of 53 clearly different pairs of molecules' rates rightly, but its differences are about as far off as the measured ones are large. Against 19 etch rates of Si, Ge and their compounds, each taken as one site's barrier, it's 27 kJ/mol (30%) off, and orders only 16 of 21 clear pairs rightly, so it doesn't predict selectivities. Its 22 activation energies are 30 kJ/mol (51%) too low on average. No molecule tested an oxidation, fluoride's attack on Si, or any bond of Si or Ge but Si–O, and nothing tested HfO₂, ZrO₂, a low-k film or any III–V compound but AlN. Water's own path also runs in such a bath, so a barrier above water's doesn't mean that this etchant slows the step. In our own tests, three new searches in place of the one, with an earlier and less thorough way of following them up, moved 102 barriers by 4 kJ/mol (6%) on average, 13 of them by over 10, and by at most 26. Converging and vibrating the structures again in a triple-zeta basis on every atom moved 21 smaller cases' barriers by 1.2 kJ/mol (1.4%) on average, and by at most 4. The forces leave out the grid's response. Adding it, on a finer grid, moved 34 structures' free energies by 0.3 kJ/mol on average (0.4% of a typical barrier), and by at most 3.", "separate_reactants": {"about": "The zero of every level is the cluster alone at 1 mol/L, and the etchant together with its waters at 1 mol/L, each in the continuum.", "cluster": {"centre": "Ge2", "centre's_charge": 0.67, "centre's_neighbours": [{"atoms": "Ge2–O1", "group": "OH, which leaves", "length_ang": 1.836, "bond_order": 0.74, "charge": -0.9, "hydrogen_bonds_accepted": 0}, {"atoms": "Ge2–Si3", "group": "SiH₃", "length_ang": 2.39, "bond_order": 0.98, "charge": 0.43, "angle_from_the_leaving_atom": 104}, {"atoms": "Ge2–H5", "group": "H", "length_ang": 1.544, "bond_order": 0.93, "charge": -0.11, "angle_from_the_leaving_atom": 107}, {"atoms": "Ge2–H6", "group": "H", "length_ang": 1.544, "bond_order": 0.93, "charge": -0.11, "angle_from_the_leaving_atom": 107}], "highest_filled_eV": -10.157, "lowest_empty_eV": 1.017}, "etchant_with_its_waters": {"molecules": "H₃O⁺ + 3 H₂O", "highest_filled_eV": -12.24, "imaginary_modes_counted_as_real_per_cm": ["30i"]}}, "mechanism": "associative: the centre takes a new group, and the bond breaks afterwards", "lowest_path_found": [{"point": "the reactants' complex", "molecules": "GeSiH₇O⁺ + 4 H₂O", "free_energy_at_25_C_kJ_per_mol": {"ωB97M-V": 21.9, "PBE0-D3(BJ)": 16.8, "r²SCAN-D4": 19.6, "LC-ωPBE-D3(BJ)": 22.8, "CCSD(T)": 22.9, "ωB97M-V in C-PCM": 22.7}, "energy_without_thermal_terms_by_ωB97M-V_kJ_per_mol": -42.1, "centre": "Ge2", "centre's_charge": 0.65, "centre's_neighbours": [{"atoms": "Ge2–O3", "group": "OH₂, which leaves", "length_ang": 1.906, "bond_order": 0.6, "charge": -0.7, "hydrogen_bonds_accepted": 0}, {"atoms": "Ge2–Si1", "group": "SiH₃", "length_ang": 2.395, "bond_order": 0.97, "charge": 0.44, "angle_from_the_leaving_atom": 107}, {"atoms": "Ge2–H11", "group": "H", "length_ang": 1.533, "bond_order": 0.96, "charge": -0.07, "angle_from_the_leaving_atom": 101}, {"atoms": "Ge2–H12", "group": "H", "length_ang": 1.533, "bond_order": 0.96, "charge": -0.06, "angle_from_the_leaving_atom": 101}]}, {"point": "saddle 1", "what": "Between the two ends of its descents, Ge2–O5 forms and H13 moves from O7 to O3.", "unstable_mode_per_cm": "222i", "that_mode_mostly_changes": ["O3–H13", "O7–H13"], "free_energy_at_25_C_kJ_per_mol": {"ωB97M-V": 32.3, "PBE0-D3(BJ)": 31.4, "r²SCAN-D4": 29.0, "LC-ωPBE-D3(BJ)": 32.7, "CCSD(T)": 38.1, "ωB97M-V in C-PCM": 32.3}, "energy_without_thermal_terms_by_ωB97M-V_kJ_per_mol": -26.0, "centre": "Ge2", "centre's_charge": 0.63, "centre's_neighbours": [{"atoms": "Ge2–O3", "group": "OH, which leaves", "length_ang": 1.905, "bond_order": 0.6, "charge": -0.77, "hydrogen_bonds_accepted": 1}, {"atoms": "Ge2–Si1", "group": "SiH₃", "length_ang": 2.393, "bond_order": 0.97, "charge": 0.43, "angle_from_the_leaving_atom": 106}, {"atoms": "Ge2–O5", "group": "OH₂", "length_ang": 2.831, "bond_order": 0.07, "charge": -0.74, "hydrogen_bonds_accepted": 1, "angle_from_the_leaving_atom": 166}, {"atoms": "Ge2–H11", "group": "H", "length_ang": 1.536, "bond_order": 0.95, "charge": -0.07, "angle_from_the_leaving_atom": 103}, {"atoms": "Ge2–H12", "group": "H", "length_ang": 1.528, "bond_order": 0.96, "charge": -0.08, "angle_from_the_leaving_atom": 97}], "other_changing_bonds": [{"atoms": "O3–H13", "length_ang": 1.293, "bond_order": 0.34}, {"atoms": "O7–H13", "length_ang": 1.136, "bond_order": 0.49}]}, {"point": "intermediate 1", "what": "an adduct", "molecules": "GeSiH₉O₂⁺ + 3 H₂O", "free_energy_at_25_C_kJ_per_mol": {"ωB97M-V": 20.7, "PBE0-D3(BJ)": 24.1, "r²SCAN-D4": 24.1, "LC-ωPBE-D3(BJ)": 26.0, "CCSD(T)": 23.8, "ωB97M-V in C-PCM": 17.1}, "energy_without_thermal_terms_by_ωB97M-V_kJ_per_mol": -43.2, "centre": "Ge2", "centre's_charge": 0.62, "centre's_neighbours": [{"atoms": "Ge2–O3", "group": "OH₂, which leaves", "length_ang": 2.467, "bond_order": 0.18, "charge": -0.73, "hydrogen_bonds_accepted": 0}, {"atoms": "Ge2–Si1", "group": "SiH₃", "length_ang": 2.391, "bond_order": 0.98, "charge": 0.45, "angle_from_the_leaving_atom": 82}, {"atoms": "Ge2–O7", "group": "OH₂", "length_ang": 1.996, "bond_order": 0.48, "charge": -0.7, "hydrogen_bonds_accepted": 0, "angle_from_the_leaving_atom": 176}, {"atoms": "Ge2–H11", "group": "H", "length_ang": 1.529, "bond_order": 0.96, "charge": -0.07, "angle_from_the_leaving_atom": 85}, {"atoms": "Ge2–H12", "group": "H", "length_ang": 1.529, "bond_order": 0.96, "charge": -0.07, "angle_from_the_leaving_atom": 82}]}, {"point": "held point 1", "what": "No lower saddle was found for this part, in which Ge2–O3 breaks. In its place this is the structure relaxed with Ge2–O3 held apart, from which DFT falls to the bonded side when it's let go.", "force_left_on_that_bond_eV_per_ang": 0.11, "free_energy_at_25_C_kJ_per_mol": {"ωB97M-V": 30.4, "PBE0-D3(BJ)": 30.6, "r²SCAN-D4": 31.7, "LC-ωPBE-D3(BJ)": 32.3, "CCSD(T)": 31.4, "ωB97M-V in C-PCM": 32.1}, "energy_without_thermal_terms_by_ωB97M-V_kJ_per_mol": -26.9, "centre": "Ge2", "centre's_charge": 0.64, "centre's_neighbours": [{"atoms": "Ge2–O3", "group": "OH₂, which leaves", "length_ang": 3.456, "bond_order": 0, "charge": -0.8, "hydrogen_bonds_accepted": 0}, {"atoms": "Ge2–Si1", "group": "SiH₃", "length_ang": 2.399, "bond_order": 0.97, "charge": 0.44, "angle_from_the_leaving_atom": 70}, {"atoms": "Ge2–O7", "group": "OH₂", "length_ang": 1.919, "bond_order": 0.58, "charge": -0.69, "hydrogen_bonds_accepted": 0, "angle_from_the_leaving_atom": 172}, {"atoms": "Ge2–H11", "group": "H", "length_ang": 1.533, "bond_order": 0.96, "charge": -0.06, "angle_from_the_leaving_atom": 88}, {"atoms": "Ge2–H12", "group": "H", "length_ang": 1.532, "bond_order": 0.96, "charge": -0.06, "angle_from_the_leaving_atom": 76}]}, {"point": "the products' complex", "molecules": "GeSiH₇O⁺ + 4 H₂O", "free_energy_at_25_C_kJ_per_mol": {"ωB97M-V": 21.9, "PBE0-D3(BJ)": 16.7, "r²SCAN-D4": 19.5, "LC-ωPBE-D3(BJ)": 22.4, "CCSD(T)": 23.0, "ωB97M-V in C-PCM": 22.7}, "energy_without_thermal_terms_by_ωB97M-V_kJ_per_mol": -41.5, "centre": "Ge2", "centre's_charge": 0.65, "centre's_neighbours": [{"atoms": "Ge2–O3", "group": "OH₂, which leaves", "length_ang": 4.898, "bond_order": 0, "charge": -0.78, "hydrogen_bonds_accepted": 1}, {"atoms": "Ge2–Si1", "group": "SiH₃", "length_ang": 2.395, "bond_order": 0.97, "charge": 0.44}, {"atoms": "Ge2–O7", "group": "OH₂", "length_ang": 1.906, "bond_order": 0.6, "charge": -0.69, "hydrogen_bonds_accepted": 0}, {"atoms": "Ge2–H11", "group": "H", "length_ang": 1.533, "bond_order": 0.96, "charge": -0.06}, {"atoms": "Ge2–H12", "group": "H", "length_ang": 1.533, "bond_order": 0.96, "charge": -0.07}], "imaginary_modes_counted_as_real_per_cm": ["18i"]}], "barrier": {"at_25_C_kJ_per_mol": {"ωB97M-V": 32.3, "PBE0-D3(BJ)": 31.4, "r²SCAN-D4": 31.7, "LC-ωPBE-D3(BJ)": 32.7, "CCSD(T)": 38.1, "ωB97M-V in C-PCM": 32.3}, "range_over_the_methods_kJ_per_mol": 6.7, "that_range_as_percent_of_ωB97M-V's_barrier": 21, "by_ωB97M-V_it_runs": "from the separate reactants to saddle 1", "its_parts_by_ωB97M-V_kJ_per_mol": {"energy_in_a_vacuum": -64.6, "the_continuum": 38.6, "zero_point_energy": 3.8, "thermal_enthalpy": -2.6, "minus_T_times_entropy": 57.1}, "the_same_rise_by_the_structures'_B3LYP-D4_kJ_per_mol": 31.7}, "rates": [{"celsius": 25, "barrier_by_ωB97M-V_kJ_per_mol": 32.3, "log10_of_the_rate_per_second_with_1_mol_per_L_of_etchant": {"ωB97M-V": 7.1, "PBE0-D3(BJ)": 7.3, "r²SCAN-D4": 7.2, "LC-ωPBE-D3(BJ)": 7.1, "CCSD(T)": 6.1, "ωB97M-V in C-PCM": 7.1}, "log10_of_the_dilute_rate_constant_from_the_separate_reactants_by_ωB97M-V_L_per_mol_s": 7.1}, {"celsius": 80, "barrier_by_ωB97M-V_kJ_per_mol": 42.6, "log10_of_the_rate_per_second_with_1_mol_per_L_of_etchant": {"ωB97M-V": 6.6, "PBE0-D3(BJ)": 6.7, "r²SCAN-D4": 6.8, "LC-ωPBE-D3(BJ)": 6.5, "CCSD(T)": 5.7, "ωB97M-V in C-PCM": 6.6}}, {"celsius": 160, "barrier_by_ωB97M-V_kJ_per_mol": 57.4, "log10_of_the_rate_per_second_with_1_mol_per_L_of_etchant": {"ωB97M-V": 6.0, "PBE0-D3(BJ)": 6.1, "r²SCAN-D4": 6.4, "LC-ωPBE-D3(BJ)": 6.0, "CCSD(T)": 5.3, "ωB97M-V in C-PCM": 6.0}}], "starts_in_the_search": 11487, "series": ["Ge–OH, with H or SiH₃ on the centre, in which what changes is the number of SiH₃ groups on the centre", "GeH₂(SiH₃)–OH with each etchant"], "structures_ang": {"the separate cluster": ["O 0.934 -1.454 -1.025", "Ge 0.444 0.295 -0.756", "Si -0.856 0.219 1.249", "H 1.469 -1.551 -1.828", "H -0.347 0.748 -2.002", "H 1.740 1.126 -0.638", "H -2.026 -0.675 1.054", "H -1.332 1.587 1.578", "H -0.026 -0.295 2.367"], "the reactants' complex": ["Si 1.839 0.082 1.505", "Ge 2.299 -0.815 -0.668", "O 0.685 -0.699 -1.674", "O -0.127 1.680 -1.981", "O -2.105 -0.325 1.369", "O -1.303 -1.958 -0.682", "O -1.413 2.167 0.328", "H 0.751 -0.707 2.131", "H 3.076 -0.025 2.316", "H 1.434 1.501 1.371", "H 2.569 -2.323 -0.738", "H 3.247 -0.005 -1.560", "H 0.345 0.271 -1.837", "H -1.616 -1.429 0.094", "H -0.629 1.893 -1.145", "H -0.764 1.779 -2.706", "H -3.047 -0.386 1.596", "H -1.634 -0.522 2.195", "H -1.056 -2.825 -0.326", "H -0.104 -1.233 -1.279", "H -1.652 1.304 0.738", "H -0.794 2.577 0.952"], "saddle 1": ["Si 0.104 -1.971 -0.619", "Ge -1.521 -0.273 -0.170", "O -1.929 -0.433 1.684", "O 1.471 1.768 -1.175", "O -0.497 0.454 -2.707", "O 1.877 0.798 1.339", "O -0.037 0.357 2.983", "H -0.343 -2.769 -1.788", "H 0.210 -2.857 0.568", "H 1.427 -1.371 -0.907", "H -2.889 -0.463 -0.843", "H -1.082 1.190 -0.128", "H -0.944 -0.021 2.414", "H 1.691 1.109 0.414", "H 0.824 1.308 -1.756", "H 2.298 1.786 -1.681", "H -0.213 -0.120 -3.437", "H -1.122 1.077 -3.111", "H -2.201 -1.325 1.957", "H 2.425 0.004 1.240", "H 0.715 0.554 2.305", "H -0.263 1.196 3.420"], "intermediate 1": ["Si 0.447 -1.816 0.510", "Ge 0.494 -0.704 -1.606", "O 1.247 -2.931 -2.354", "O 1.182 2.237 0.808", "O -0.939 1.657 2.508", "O -2.402 1.133 0.209", "O -0.160 1.122 -1.134", "H -0.629 -2.837 0.490", "H 1.757 -2.473 0.735", "H 0.185 -0.837 1.592", "H 1.824 -0.214 -2.180", "H -0.612 -0.975 -2.626", "H 2.205 -3.056 -2.253", "H 1.317 3.193 0.724", "H 1.082 -3.040 -3.305", "H 0.489 2.129 1.502", "H -1.274 2.307 3.146", "H -0.740 0.865 3.034", "H -2.824 0.261 0.258", "H -1.998 1.278 1.098", "H 0.426 1.594 -0.455", "H -1.076 1.109 -0.700"], "held point 1": ["Si 0.077 -1.811 0.015", "Ge 0.634 -0.182 -1.655", "O 0.804 -3.354 -3.016", "O 1.545 1.918 1.318", "O -0.795 1.363 2.688", "O -2.019 1.748 0.238", "O 0.280 1.535 -0.874", "H -1.161 -2.521 -0.385", "H 1.198 -2.769 0.158", "H -0.144 -1.101 1.299", "H 2.118 -0.019 -2.001", "H -0.273 -0.106 -2.887", "H 1.278 -3.943 -2.409", "H 0.782 1.781 1.930", "H -0.119 -3.648 -2.957", "H 1.844 2.828 1.472", "H -0.804 0.438 2.984", "H -1.074 1.880 3.460", "H -2.627 1.022 0.027", "H -1.722 1.584 1.166", "H -0.683 1.625 -0.523", "H 0.862 1.732 -0.048"], "the products' complex": ["Si -1.867 0.381 1.351", "Ge 0.150 1.523 1.951", "O -0.873 -0.427 -2.423", "O 0.137 -2.449 -0.792", "O 2.266 -1.146 0.334", "O 0.501 1.795 -1.774", "O 1.396 1.242 0.536", "H -1.576 -1.062 1.180", "H -2.395 0.954 0.091", "H -2.845 0.576 2.450", "H 0.937 0.946 3.134", "H 0.085 3.055 1.979", "H -1.819 -0.346 -2.227", "H -0.114 2.544 -1.741", "H -0.519 -2.712 -0.125", "H 0.350 -3.266 -1.272", "H 2.472 -1.541 1.196", "H 1.523 -1.685 -0.036", "H -0.556 -1.162 -1.849", "H -0.050 1.005 -2.033", "H 1.039 1.496 -0.406", "H 1.758 0.277 0.477"]}, "run_times": ["search by a learned potential (OrbMol-v2) plus a model of solvation, 2 runs (13 to 22 atoms): 310 to 1,222 s each on 16 vCPUs (AMD EPYC, Intel Xeon).", "convergence of saddles, with the descents to their ends, by B3LYP-D4 in C-PCM water, in PySCF, 2 runs (22 atoms): 309 to 346 s each on 8 vCPUs (AMD EPYC).", "relaxation of the lowest candidates by B3LYP-D4 in C-PCM water, in PySCF, 3 runs (22 atoms): 215 to 240 s each on 8 vCPUs (AMD EPYC).", "vibrations by B3LYP-D4 in C-PCM water, in PySCF, 5 runs (22 atoms): 320 to 596 s each on 16 vCPUs (AMD EPYC).", "search by a learned potential (OrbMol-v2) plus a model of solvation, 2 runs (3 to 9 atoms): 10 to 30 s each on 4 vCPUs (AMD EPYC).", "relaxation of the lowest candidates by B3LYP-D4 in C-PCM water, in PySCF, 3 runs (3 to 13 atoms): 17 to 107 s each on 4 vCPUs (AMD EPYC).", "vibrations by B3LYP-D4 in C-PCM water, in PySCF, 3 runs (3 to 13 atoms): 7 to 149 s each on 4 vCPUs (AMD EPYC, Intel Xeon).", "def2-TZVPD single points in PySCF, in four functionals in SMD water, and in ωB97M-V also in C-PCM and a vacuum, 8 runs (3 to 22 atoms): 18 to 487 s each on 4 vCPUs (AMD EPYC, Intel Xeon)."]}